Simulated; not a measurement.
{"formula": "La3Sc2S7", "space_group": "C2/m", "property": "plasma frequency and Fermi velocity", "method": {"name": "r²SCAN", "program": "The DFT code and BoltzTraP2 26.3.1", "known_error": "In our tests on 28 metals, its plasma frequencies missed the measured ones by 13% in the median and were mostly too high, most of all in the magnets Fe and FeSn, at 1.7 and 2.6 times the measured."}, "notes": ["BoltzTraP2 interpolated the bands from 614 irreducible k-points. The sums over the Fermi surface are at 300 K, without spin–orbit coupling. The plasma frequency is Drude's, unscreened. All electrons are taken to have one mean free path λ, which isn't calculated. Correlations that make electrons heavier are left out."], "caution": "The crystal's structure or ground state is in some doubt; see the notes after the results.", "values": {"plasma_frequency_eV": 1.86, "rms_fermi_velocity_1e5_m_per_s": 4.79, "resistivity_times_mean_free_path_1e-16_ohm_m2": 68.8, "lowest_plasma_frequency_eV": 0.71, "highest_plasma_frequency_eV": 2.82, "resistivity_times_mean_free_path_along_best_axis_1e-16_ohm_m2": 31.2, "resistivity_times_mean_free_path_along_worst_axis_1e-16_ohm_m2": 423}, "structure": {"cell": {"a": 12.68, "b": 3.917, "c": 11.83, "beta": 106.41}, "sites": [["La", "2a", 0, 0, 0], ["La", "4i", 0.3088, 0, 0.2177], ["Sc", "4i", 0.112, 0, 0.4338], ["S", "2d", 0, 0.5, 0.5], ["S", "4i", 0.0231, 0, 0.768], ["S", "4i", 0.2686, 0, 0.6283], ["S", "4i", 0.332, 0, 0.9389]], "relaxed_in": "r²SCAN", "starting_structure": "a guess, made by putting other elements into another crystal's structure, and relaxing or resizing it with learned potentials"}, "ground_state": {"method": "r²SCAN", "program": "dft", "energy_above_hull_meV_per_atom": 39, "magnetic_order": "none"}, "notes_on_the_results": {"notes": ["The plasma frequency is 2.82 eV along b, 1.40 at 4° from a and 0.71 at 4° from the normal to the ab plane, with a root mean square of 1.86. On their own k-mesh, these sums have 0.14 states per eV and atom at the Fermi level.", "The resistivity times λ is 31.2 × 10⁻¹⁶ Ω m² along b, 109 at 3° from a and 423 at 3° from the normal to the ab plane, with a harmonic mean of 68.8.", "The remaining notes are on the crystal's structure and ground state.", "Another structure of this formula, one built by analogy with a form of Ho₃Sc₂S₇, in space group Cm, lies 22 meV per atom below the crystal."]}, "run_times": {"this_property": ["r²SCAN single point with band energies, 5 runs (12 atoms, 160 k-points): from 11 s (bands at 216 k-points) to 32 s (bands at 320 k-points) on 16 vCPUs, summing to 1.8 min.", "BoltzTraP2, band interpolation and Boltzmann transport, 3 runs (12 atoms, 3 bands): from 2 s (82 irreducible k-points) to 2 s (614 irreducible k-points) on 4 vCPUs (AMD EPYC), summing to 6 s.", "Together these used 29 vCPU-minutes."]}}